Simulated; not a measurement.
{"series": "Pairs of N on a site of O with a defect between the sites in wurtzite ZnO, at the charge 0", "what_changes": "the partner", "about": "These values are gathered from the members' own records, and the series may have further members that aren't given here. A pair of members is compared in the methods that have both. The methods disagree on it if two put it in opposite orders, each by more than any stated margin, and it's otherwise too close to tell if one is within that margin. Signs are counted likewise. A percentage is null where the mean size is within the margin. Agreement between methods doesn't show that they're right.", "quantities": [{"quantity": "the relaxation volume, in Å³", "methods_and_checks": ["Plane-wave PAW DFT, from supercells' stresses, with each method on its own lattice. Against measurements, and as a share of their mean size, HSE06 missed the volumes of 12 dopants in Si, Ge, GaAs and diamond by 20% on average, the pressure shifts of 16 levels in Si, Ge, GaAs and InP by 19%, and the traceless dipoles of 6 defects in Si and diamond by 26%, with every clear sign right. Most of those levels' shifts are largely the band's own. No other host was checked, and so no oxide or nitride."], "members": [{"member": "an interstitial H", "HSE06": 3.0, "DD-r²SCAN": 3.0, "r²SCAN": 2.8, "HSEsol": 2.8}, {"member": "an interstitial Li", "HSE06": 5.8, "DD-r²SCAN": 5.5, "r²SCAN": 5.6}], "agreement": {"margin": 0.7, "all methods": {"on_each_member's_sign": {"agree": 2, "disagree": 0}, "on_each_pair's_order": {"agree": 1, "disagree": 0}}, "DD-r²SCAN against HSE06": {"on_each_member's_sign": {"agree": 2, "disagree": 0}, "on_each_pair's_order": {"agree": 1, "disagree": 0}, "mean_difference": -0.15, "mean_absolute_difference_as_percent_of_the_mean_size": 3.4, "mean_absolute_difference_in_changes_between_members_as_percent_of_their_mean_size": 10.7}, "r²SCAN against HSE06": {"on_each_member's_sign": {"agree": 2, "disagree": 0}, "on_each_pair's_order": {"agree": 1, "disagree": 0}, "mean_difference": -0.2, "mean_absolute_difference_as_percent_of_the_mean_size": 4.5, "mean_absolute_difference_in_changes_between_members_as_percent_of_their_mean_size": 0.0}}}]}